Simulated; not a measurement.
{"series": "Adsorption of compounds of Ru on Si(100)-(2×1), with one OH and one H on each dimer, and every OH on the same side of the row", "what_changes": "the ligands", "about": "These values are gathered from the members' own records, and the series may have further members that aren't given here. A pair of members is compared in the methods that have both. The methods disagree on it if two put it in opposite orders, each by more than any stated margin, and it's otherwise too close to tell if one is within that margin. Signs are counted likewise. A percentage is null where the mean size is within the margin. Agreement between methods doesn't show that they're right.", "quantities": [{"quantity": "adsorption energy, in eV", "methods_and_checks": ["Plane-wave PAW DFT, with one adsorbate in a periodic slab's cell. A learned potential proposed the poses, r²SCAN+rVV10 relaxed the best, and the other functionals took its lowest structure, which they relaxed again on metals and left as it was elsewhere, so another form may be lower in them. Each value is for the lowest structure found in which the adsorbate stays whole, counted from the clean slab and the free adsorbate, and is negative for binding. A member that reacted in every start, or in effect in its lowest structure, is missing. Reactions weren't searched for and no barrier was calculated, so a member with no remark on a lower product may be only metastable too. Members can also differ in their cell, as each one's coverage shows, and unlike surfaces in their slab's thickness and in how fully they're ended."], "members": [{"member": "RuO4", "note": "0.8 per nm²; O bonded to the surface's Si at 1.71 Å, hydrogen-bonded, with 1 Si–Si bond of the slab opened; counted from a metastable form of the clean slab; the search also met a lower product of a reaction, at -7.89 eV in r²SCAN+rVV10; its class is unchecked against measurements; its own record has a doubt", "r²SCAN+rVV10": -2.82, "rev-vdW-DF2": -2.45, "RPBE-D3": -2.17, "HSE06-D3": -3.49}, {"member": "RuCp2", "note": "0.8 per nm²; no bond to the surface; counted from a metastable form of the clean slab; its class is unchecked against measurements", "r²SCAN+rVV10": -0.85, "rev-vdW-DF2": -0.76, "RPBE-D3": -0.79, "HSE06-D3": -0.85, "ωB97M-V": -0.89}, {"member": "Ru(chd)(CO)3", "note": "0.8 per nm²; hydrogen-bonded; counted from a metastable form of the clean slab; its class is unchecked against measurements", "r²SCAN+rVV10": -0.65, "rev-vdW-DF2": -0.59, "RPBE-D3": -0.59, "HSE06-D3": -0.7, "ωB97M-V": -0.67}, {"member": "RuCpEt(CO)2", "note": "0.8 per nm²; hydrogen-bonded; counted from a metastable form of the clean slab; its class is unchecked against measurements", "r²SCAN+rVV10": -0.66, "rev-vdW-DF2": -0.61, "RPBE-D3": -0.6, "HSE06-D3": -0.72, "ωB97M-V": -0.68}, {"member": "Ru(dmbd)(CO)3", "note": "0.8 per nm²; hydrogen-bonded; counted from a metastable form of the clean slab; its class is unchecked against measurements", "r²SCAN+rVV10": -0.7, "rev-vdW-DF2": -0.63, "RPBE-D3": -0.6, "HSE06-D3": -0.73, "ωB97M-V": -0.73}, {"member": "Ru(C6H6)(chd)", "note": "0.8 per nm²; no bond to the surface; counted from a metastable form of the clean slab; its class is unchecked against measurements", "r²SCAN+rVV10": -0.82, "rev-vdW-DF2": -0.7, "RPBE-D3": -0.73, "HSE06-D3": -0.85, "ωB97M-V": -0.93}, {"member": "Ru(EtCp)(dmpd)", "note": "0.8 per nm²; Ru partly bonded to the surface's H at 2.37 Å; counted from a metastable form of the clean slab; its class is unchecked against measurements", "r²SCAN+rVV10": -0.92, "rev-vdW-DF2": -0.87, "RPBE-D3": -0.86, "HSE06-D3": -0.97, "ωB97M-V": -1.0}], "agreement": {"margin": 0.05, "all methods": {"on_each_member's_sign": {"agree": 7, "disagree": 0}, "on_each_pair's_order": {"agree": 17, "disagree": 0, "too_close_to_tell": 4}}, "rev-vdW-DF2 against r²SCAN+rVV10": {"on_each_member's_sign": {"agree": 7, "disagree": 0}, "on_each_pair's_order": {"agree": 17, "disagree": 0, "too_close_to_tell": 4}, "mean_difference": 0.116, "mean_absolute_difference_as_percent_of_the_mean_size": 10.9, "mean_absolute_difference_in_changes_between_members_as_percent_of_their_mean_size": 15.7}, "RPBE-D3 against r²SCAN+rVV10": {"on_each_member's_sign": {"agree": 7, "disagree": 0}, "on_each_pair's_order": {"agree": 17, "disagree": 0, "too_close_to_tell": 4}, "mean_difference": 0.154, "mean_absolute_difference_as_percent_of_the_mean_size": 14.6, "mean_absolute_difference_in_changes_between_members_as_percent_of_their_mean_size": 26.2}, "HSE06-D3 against r²SCAN+rVV10": {"on_each_member's_sign": {"agree": 7, "disagree": 0}, "on_each_pair's_order": {"agree": 17, "disagree": 0, "too_close_to_tell": 4}, "mean_difference": -0.127, "mean_absolute_difference_as_percent_of_the_mean_size": 12.0, "mean_absolute_difference_in_changes_between_members_as_percent_of_their_mean_size": 29.1}, "ωB97M-V against r²SCAN+rVV10": {"on_each_member's_sign": {"agree": 6, "disagree": 0}, "on_each_pair's_order": {"agree": 11, "disagree": 0, "too_close_to_tell": 4}, "mean_difference": -0.05, "mean_absolute_difference_as_percent_of_the_mean_size": 6.5, "mean_absolute_difference_in_changes_between_members_as_percent_of_their_mean_size": 31.4}}}]}